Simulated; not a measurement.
{"property": "local vibrational modes of a defect", "host": "bixbyite Y₂O₃", "formula": "Y2O3", "defect": "Al on a site of Y paired with Ge on a site of Y", "symbol": "Al_Y–Ge_Y", "charge": "+1", "space_group_of_the_host": "Ia-3", "series": ["Local modes of Al on a site of Y paired with another defect, in bixbyite Y₂O₃", "Local modes of Al_Y–Ge_Y in bixbyite Y₂O₃, by charge", "Local modes of Al_Y–Ge_Y(+1) across hosts"], "method": "Every value is calculated by DFT, and not measured, in the plane-wave PAW program VASP 6.6.1, and is in the meta-GGA r²SCAN unless it's under another method's name. The cell has 80 sites, on the lattice of r²SCAN in our DFT code, with one mean-value k-point, a cutoff of 500 eV and the PAW files Al, Ge_d, O_GW_new and Y_sv. Its charge has a uniform background, and its forces no correction for that. Each run began with a rough one in PBEsol, from neutral atoms, whose mismatch in charge can set off a BRMIX warning there. The form and spin that it starts from were the lowest at this charge in HSE06, in a search of many sites, shapes and spins in our DFT code, on an earlier build, in which this charge is stable for some Fermi levels. That leaves out states whose carrier spreads into the host's bands. Such a search misses a lower form in about 4% of cases. r²SCAN relaxed that start, and moved the light atom (Al#1) by ±0.02 Å along three axes. The other force constants began as the perfect supercell's in r²SCAN, with guessed springs for new bonds. Those that a local mode needs were then calculated, by further moves along it, until at least 95% of it lay along calculated moves. That analysis is by our own code. To compare methods, the screened hybrid HSE06 and the GGAs PBEsol and RPBE were each set to relax the defect in that cell, and to move it there along the highest of those modes, up to three (only the highest of a degenerate set), allowing for a small change in their shape. All keep that one lattice. Each method's own would change its values. There is no dispersion term, spin–orbit coupling, temperature or zero-point expansion of the lattice.", "lab_check": "For modes of heavier atoms, r²SCAN passed a check against 45 measured lines in semiconductors, with none in an oxide. It found no mode for one. Its harmonic values of the rest were 2.0% off on average and 9% at worst, and its changes between defects in one host were 8% off, with the right sign in 269 of the 270 that were over 3%. HSE06 was about 2% off, and PBEsol and RPBE 3 to 4% too low. Over both H and heavier atoms, 45 isotope shifts were 4.6% off. Most of the measured lines were read in abstracts, reviews and tables, and no mode in a gap of the host's bands was among them.", "known_error": "In 95 defects in oxides, nitrides and other crystals with wide gaps, a cell of about twice this size changed local modes by 0.5% on average and 2.6% at most, but for one that relaxed otherwise. A 2×2×2 k-mesh changed those of about 120 defects by 0.2% on average and 3% at most. Harder PAW files at 950 eV changed 115 defects' modes by 0.5% on average and 7% at most. Moving every atom changed three defects' by at most 0.2%. A mode near a band's edge can count as local in one cell and not in another, and one can be missed if it's weakly localised, above all in a gap, or if it lies mostly on a displaced neighbour. Under 1,000 cm⁻¹ HSE06's values, which come from its forces, are now and then rough. ", "definitions": "A local mode here lies outside the perfect crystal's phonon bands (over 1% above their top, or in a gap and 2.5% clear of them), and has at least 30% of its kinetic energy on the light atoms and their neighbours. The defect's other atoms may have modes of their own, which are given apart, and only where they were calculated and lie over 2% above the bands. The point group is that of the atoms within about 3 Å of the defect, to 0.05 Å. Modes that it makes degenerate are given as one, at their mean, since the cell's shape and its k-points can split them, and can lower the point group too. Wavenumbers are harmonic unless they're called anharmonic, and are for each element's commonest isotope. Whether a mode shows in infrared absorption or Raman scattering isn't calculated. A light atom's force constants and own wavenumbers are with every other atom held, along its three principal axes, and aren't lines of a spectrum. Its quartiles are those of the wavenumbers among which its kinetic energy along that axis is shared once all atoms move. Inside the host's bands these are rough, since they rest mostly on the perfect crystal's force constants, and are no sharp lines. A small v is a vacancy.", "structure_in_r²SCAN": {"shape": "One Al lies 0.40 Å from a 6-fold site of Y, with 5 O at 1.84 to 2.05 Å. One Ge lies 0.32 Å from a 6-fold site of Y, with 4 O at 1.78 to 1.83 Å. Those two atoms are 4.06 Å apart.", "point_group": "C1", "atoms_Å": {"Al#1": "0.000 0.000 0.000", "O#2": "-1.220 -1.105 0.831", "O#3": "0.875 -1.145 -1.188", "O#4": "-0.934 1.050 -1.401", "O#5": "-0.580 1.501 1.173", "O#6": "1.473 -0.619 1.282", "O#7": "2.039 -0.852 -3.929", "O#8": "2.248 1.541 -1.693", "Ge#9": "2.892 0.328 -2.830", "O#10": "4.001 -0.676 -1.781"}, "largest_force_left_eV/Å": 0.007}, "electrons_in_r²SCAN": {"net_spin_μB": 0, "least_gap_within_one_spin_at_the_k_point_eV": 4.21, "energies_of_other_net_spins_above_it_unrelaxed_eV": {"2 μB": 4.29}}, "top_of_the_host's_phonon_bands_in_r²SCAN": "619 cm⁻¹, from the force constants of a perfect cell of 160 sites. Those lack the long-range field of the longest longitudinal optical waves, which may lie higher, or in a gap. Without that field a gap among the optical bands can also close, and a mode in it then isn't listed.", "local_modes": [{"r²SCAN_wavenumber_cm⁻¹": 637, "degeneracy": 1, "lies": "3% above the host's phonon bands, but so near them that the longest longitudinal optical waves, which the cell lacks, may reach it", "motion": "It's mostly a motion of other atoms, with under a tenth of its kinetic energy on Al#1.", "shares_of_its_kinetic_energy": {"O#2": 0.22, "O#10": 0.18, "O#3": 0.18, "O#8": 0.05, "O#6": 0.04, "Ge#9": 0.04, "O#5": 0.03, "Al#1": 0.03}, "moves_for_a_longest_of_1": {"Al#1": "0.13 0.24 0.05", "O#2": "-0.64 -0.76 0.10", "O#3": "-0.04 -0.44 -0.79", "O#4": "-0.04 0.09 -0.23", "O#5": "0.01 0.31 0.21", "O#6": "0.24 0.02 0.37", "O#7": "-0.09 -0.10 -0.01", "O#8": "-0.14 0.39 0.27", "Ge#9": "0.12 -0.13 0.06", "O#10": "-0.50 0.50 -0.58"}, "changes_of_bonds_with_those_moves": {"Al#1–O#2": 1.14, "Al#1–O#3": 0.87, "Al#1–O#4": 0.2, "Al#1–O#5": 0.18, "Al#1–O#6": 0.34}, "by_method_cm⁻¹": {"r²SCAN": 637, "HSE06": 638, "PBEsol": 606, "RPBE": 614}, "methods'_range_as_%_of_their_mean": 5.0}], "modes_above_the_bands_on_the_defect's_other_atoms": [{"r²SCAN_wavenumber_cm⁻¹": 698, "atom_with_the_largest_share": "O (54%), 3.2 Å from the nearest light atom, with Ge at 1.78 Å, Y at 2.37 Å, Y at 2.39 Å, O at 2.78 Å, O at 2.83 Å, O at 2.88 Å and O at 2.96 Å"}, {"r²SCAN_wavenumber_cm⁻¹": 671, "atom_with_the_largest_share": "O (39%), 5.8 Å from the nearest light atom, with Ge at 1.81 Å, Y at 2.38 Å, Y at 2.42 Å, Y at 2.43 Å, O at 2.81 Å, O at 2.88 Å and O at 2.90 Å"}, {"r²SCAN_wavenumber_cm⁻¹": 643, "atom_with_the_largest_share": "O (29%), 4.4 Å from the nearest light atom, with Ge at 1.83 Å, Y at 2.39 Å, Y at 2.42 Å, Y at 2.48 Å, O at 2.81 Å, O at 2.83 Å, O at 2.91 Å and O at 2.98 Å"}], "light_atoms_in_r²SCAN": [{"atom": "Al#1", "neighbours_Å": {"O#2": 1.844, "O#3": 1.867, "O#4": 1.984, "O#5": 1.991, "O#6": 2.049}, "principal_axes": [{"axis": "0.72 0.31 -0.62", "force_constant_eV/Å²": 19.3, "own_wavenumber_cm⁻¹": 441, "quartiles_cm⁻¹": [280, 460, 530]}, {"axis": "-0.17 0.94 0.28", "force_constant_eV/Å²": 15.7, "own_wavenumber_cm⁻¹": 398, "quartiles_cm⁻¹": [280, 380, 440]}, {"axis": "-0.67 0.10 -0.73", "force_constant_eV/Å²": 9.3, "own_wavenumber_cm⁻¹": 306, "quartiles_cm⁻¹": [190, 260, 350]}]}], "bonds_by_method_Å": {"mean from Al#1 to O#2 and O#3": {"r²SCAN": 1.856, "HSE06": 1.852, "PBEsol": 1.867, "RPBE": 1.871}}, "host_crystal": {"primitive_cell_Å": ["5.3045 5.3045 5.3045", "5.3045 -5.3045 -5.3045", "-5.3045 5.3045 -5.3045"], "supercell_matrices": {"80 sites": [[1, 0, 1], [0, 1, 1], [-1, -1, 0]]}}, "run_times": ["r²SCAN relaxation, force constants and local modes, in VASP, in the small cell (80 atoms): 6,625 s on 16 vCPUs (Intel Xeon).", "HSE06 relaxation and displacements, in VASP, in the small cell (80 atoms): 3,129 s on 32 vCPUs (AMD EPYC).", "PBEsol relaxation and displacements, in VASP, in the small cell (80 atoms): 764 s on 16 vCPUs (AMD EPYC).", "RPBE relaxation and displacements, in VASP, in the small cell (80 atoms): 708 s on 16 vCPUs (Intel Xeon).", "r²SCAN single point at another spin, in VASP, in the small cell (80 atoms): 487 s on 16 vCPUs (Intel Xeon)."]}